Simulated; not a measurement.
{"formula": "YCuSbO", "space_group": "P4/nmm", "property": "plasma frequency and Fermi velocity", "method": {"name": "r²SCAN", "program": "The DFT code and BoltzTraP2 26.3.1", "known_error": "In our tests on 28 metals, its plasma frequencies missed the measured ones by 13% in the median and were mostly too high, most of all in the magnets Fe and FeSn, at 1.7 and 2.6 times the measured."}, "notes": ["BoltzTraP2 interpolated the bands from 355 irreducible k-points. The sums over the Fermi surface are at 300 K, without spin–orbit coupling. The plasma frequency is Drude's, unscreened. All electrons are taken to have one mean free path λ, which isn't calculated. Correlations that make electrons heavier are left out."], "structure": {"origin_choice": 2, "cell": {"a": 3.863, "c": 9.99}, "sites": [["Y", "2c", 0.25, 0.25, 0.3891], ["Cu", "2a", 0.75, 0.25, 0], ["Sb", "2c", 0.25, 0.25, 0.8223], ["O", "2b", 0.75, 0.25, 0.5]], "relaxed_in": "r²SCAN", "starting_structure": "a guess, made by putting other elements into a structure that a learned potential had relaxed, and scaling its cell"}, "values": {"plasma_frequency_eV": 4.26, "rms_fermi_velocity_1e5_m_per_s": 8.19, "resistivity_times_mean_free_path_1e-16_ohm_m2": 23.3, "lowest_plasma_frequency_eV": 0.46, "highest_plasma_frequency_eV": 5.2, "resistivity_times_mean_free_path_along_best_axis_1e-16_ohm_m2": 15.6, "resistivity_times_mean_free_path_along_worst_axis_1e-16_ohm_m2": null}, "ground_state": {"method": "r²SCAN", "program": "dft", "energy_above_hull_meV_per_atom": 31, "magnetic_order": "none"}, "notes_on_the_results": {"notes": ["The plasma frequency is 5.20 eV in the ab plane and 0.46 along c, with a root mean square of 4.26. On their own k-mesh, these sums have 0.19 states per eV and atom at the Fermi level.", "The resistivity times λ is 15.6 × 10⁻¹⁶ Ω m² in the ab plane and 1300 along c, with a harmonic mean of 23.3. A product of over 999 isn't given as a value, since it is only rough, and the k-mesh's noise can make it far too low."]}, "run_times": {"this_property": ["r²SCAN single point with band energies, 2 runs (8 atoms, 294 k-points): 13 s (bands at 140 k-points) and 14 s (bands at 60 k-points) on 4 vCPUs (AMD EPYC).", "r²SCAN single point with band energies, 3 runs (8 atoms, 294 k-points): from 10 s to 11 s (both of those: bands at 320 k-points) on 16 vCPUs (AMD EPYC), summing to 31 s.", "BoltzTraP2, band interpolation and Boltzmann transport, 3 runs (8 atoms, 4 bands): from 6 s (60 irreducible k-points) to 6 s (355 irreducible k-points) on 4 vCPUs (AMD EPYC), summing to 18 s.", "Together these used 11 vCPU-minutes."]}}